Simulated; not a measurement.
{"property": "nucleation of a metal on a surface: a small cluster, flat against heaped", "metal": "Ta", "atoms": 5, "substrate": "monolayer 1T-HfS₂", "series": ["Ta clusters on monolayer 1T-HfS₂, by the number of atoms", "Clusters of 5 atoms on monolayer 1T-HfS₂, by the metal", "Clusters of 5 Ta atoms, by the substrate"], "slab": "It's one free-standing layer. Its cell has 48 atoms.", "method": "Plane-wave PAW DFT, with a dipole correction, a 2×2 k-mesh and 0.03 eV of Gaussian smearing, from which the energies are extrapolated to none. r²SCAN+rVV10 (cutoff 450 eV) chose the structures. PBEsol (420 eV) and rev-vdW-DF2 (420 eV) relaxed those again wherever they give a value, with no wider search. Each of these has its own lattice constant. In the DFT code each final energy had a search for lower electronic states with collinear spins, which doesn't try every magnetic order. There is no spin–orbit, zero-point or thermal term, and no vibrations were calculated. The free atom is in each method's lowest state, which needn't be the real atom's.", "search": "The learned potentials PET-MAD-S v1.6.0 and PET-OMat-S v1.0.0 (with D3) and a third one relaxed 470 random, grown and altered starts, and any that split or came within 4.3 Å of its periodic image was dropped. r²SCAN+rVV10 at 450 eV on a 1×1 k-mesh shifted off Γ began to relax 25 of their low structures, and went on with 8, of which 3 had the full settings. A potential also chose some of the relaxations' steps, but every structure here ends on DFT's own forces (at most 0.06 eV/Å, or 0.08 in the other relaxed methods).", "definitions": "A cluster is heaped if an atom sits on top of others, or stands over 1.2 Å above one and clearly further from the slab, so an upright one counts. Any other is called flat, and can be tilted, puckered or even three-dimensional. Either may be a saddle. One under which a bond of the slab has parted counts apart, as reacted. Reactions, alloying and defects weren't searched for. But for their difference, the energies are of the lower of flat and heaped, and a positive binding is a gain.", "known_errors": "This method missed our own marks against measurements. In r²SCAN+rVV10, dimers' binding on metals had a median error of 47% (0.09 eV; always guessing the measured median gives 34%), too strong in 6 of 14, with the right sign in 10 of 11 changes over 0.1 eV. Lone atoms' binding, nearly all on metals, had a median error of 26% (0.53 eV; always guessing the measured median gives 15%), too strong in 21 of 26, with the right sign in 48 of 62 changes over 0.1 eV. Whether the flat cluster of six is the lower gave the observed wetting in 50 of 59 pairs, and wrongly said 'wets' in 9 and 'does not wet' in 0, while guessing that metals alone are wetted gets 50. No nitride, silica or passivated face was among these. A search of twice the effort from another seed, on 25 random pairs of this sort, ended over 0.1 eV lower for 8 of 129 structures and as much higher for 1 (by at most 1.2 eV, or 11% of that one's binding against free atoms). It found 6 forms that the first hadn't, and missed 3. With a denser mesh (and a metal one layer thicker) or a wider sheet, the binding per atom of 12 clusters of four against free atoms moved by at most 0.09 eV (2%). Heaped less flat moved by at most 0.11 eV (10% of its mean size), but for one case whose new search missed the lowest heap, by 2.0 eV.", "doubts": ["Some of these results are doubtful; see the notes after them."], "energies_eV": {"heaped less flat, for the whole cluster (positive if flat is lower)": {"r²SCAN+rVV10": -1.04, "rev-vdW-DF2": -1.01}, "binding per atom, against lone adatoms": {"r²SCAN+rVV10": 0.66, "rev-vdW-DF2": 0.6}, "binding of the last atom, against a lone adatom": {"r²SCAN+rVV10": 1.52, "rev-vdW-DF2": 1.46}, "energy per atom over the bulk metal": {"r²SCAN+rVV10": 2.46, "rev-vdW-DF2": 2.19}, "binding per atom, against free atoms": {"r²SCAN+rVV10": 5.84, "rev-vdW-DF2": 6.07}}, "agreement_on_the_sign": {"heaped less flat, for the whole cluster (positive if flat is lower)": "all 2 methods agree", "binding per atom, against lone adatoms": "all 2 methods agree"}, "changes_of_form": ["In PBEsol the heaped cluster reacted with the surface."], "structures_in_r²SCAN+rVV10": {"surface_cell_ang": [[14.53, 0.0], [7.27, 12.59]], "flat": {"shape": "planar", "raised_atoms": 0, "distances_between_neighbours_ang": [2.63, 2.65, 2.65, 2.66, 3.03, 3.24, 3.25], "each_atom's_nearest_in_the_slab_ang": ["S 2.34, S 2.43, S 2.53", "S 2.45, S 2.45", "S 2.36, S 2.50", "S 2.36, S 2.51", "S 2.34, S 2.42, S 2.53"], "heights_over_the_clean_slab's_highest_atom_but_H_ang": [1.0, 1.24, 1.36, 1.35, 1.01], "largest_move_of_a_slab_atom_but_H_ang": 0.57, "bader_charge_e": 3.31, "atoms'_Hirshfeld_moments_muB": [0.1, 0.3, 0.2, 0.2, 0.1], "moment_of_the_cell_muB": 1.0, "highest_filled_and_lowest_empty_level_on_the_mesh_from_the_vacuum_eV": [-4.17, -4.02], "binding_within_the_cluster_lifted_off_and_frozen_eV": 15.34, "binding_of_that_frozen_cluster_to_the_slab_eV": 12.83, "distance_to_its_periodic_image_ang": 8.1, "atoms_from_its_middle_ang": ["Ta 2.29 -2.42 -0.19", "Ta 0.80 0.47 0.04", "Ta -1.83 0.69 0.17", "Ta -0.29 -1.91 0.16", "Ta -0.97 3.17 -0.18"], "nearest_slab_atoms_ang": ["S 2.85 -0.31 -1.04", "S 1.13 2.63 -1.07", "S -1.35 -0.78 -1.62", "S -3.16 2.49 -0.95", "S 0.60 -3.97 -0.96", "S 4.30 -3.76 -0.95", "S -1.08 5.58 -0.96", "Hf -0.94 1.56 -2.55", "Hf 0.88 -1.60 -2.57", "Hf 4.29 -1.72 -2.58", "Hf 0.68 4.58 -2.61", "Hf -2.88 4.51 -2.49", "Hf 2.48 -4.77 -2.51"]}, "heaped": {"shape": "three-dimensional", "raised_atoms": 1, "distances_between_neighbours_ang": [2.59, 2.59, 2.66, 2.74, 2.74, 2.74, 2.75, 2.89, 3.13], "each_atom's_nearest_in_the_slab_ang": ["S 2.39, S 2.51, S 2.52", "S 2.38, S 2.50, S 2.51", "S 3.69", "S 2.40, S 2.40", "S 2.34"], "heights_over_the_clean_slab's_highest_atom_but_H_ang": [0.99, 0.98, 3.05, 1.24, 1.52], "largest_move_of_a_slab_atom_but_H_ang": 0.51, "bader_charge_e": 3.02, "atoms'_Hirshfeld_moments_muB": [-0.2, 0.3, 0.2, 0.2, 0.3], "moment_of_the_cell_muB": 1.0, "highest_filled_and_lowest_empty_level_on_the_mesh_from_the_vacuum_eV": [-4.04, -3.96], "binding_within_the_cluster_lifted_off_and_frozen_eV": 20.51, "binding_of_that_frozen_cluster_to_the_slab_eV": 8.71, "distance_to_its_periodic_image_ang": 10.9, "atoms_from_its_middle_ang": ["Ta -0.79 -1.35 -0.56", "Ta 0.78 1.36 -0.58", "Ta -0.02 0.02 1.50", "Ta 1.93 -1.12 -0.32", "Ta -1.91 1.09 -0.04"], "nearest_slab_atoms_ang": ["S -0.88 0.51 -2.06", "S 3.02 0.68 -1.47", "S 0.91 -2.96 -1.47", "S 0.97 3.67 -1.54", "S -2.69 -2.67 -1.55", "Hf 1.10 -0.63 -3.01", "S -4.28 0.44 -1.54", "S -2.53 3.48 -1.54", "S 4.49 -2.59 -1.35"]}}, "lone_adatom": {"binding_against_the_free_atom_eV": {"r²SCAN+rVV10": 5.18, "PBEsol": 6.35, "rev-vdW-DF2": 5.47}, "in_r²SCAN+rVV10": {"each_atom's_nearest_in_the_slab_ang": ["S 2.34, S 2.34, S 2.34"], "heights_over_the_clean_slab's_highest_atom_but_H_ang": [0.79], "largest_move_of_a_slab_atom_but_H_ang": 0.21, "bader_charge_e": 1.08, "atoms'_Hirshfeld_moments_muB": [0.4], "moment_of_the_cell_muB": 1.0, "highest_filled_and_lowest_empty_level_on_the_mesh_from_the_vacuum_eV": [-5.14, -4.99]}}, "free_atom's_unpaired_electrons": {"r²SCAN+rVV10": 3.0, "PBEsol": 3.0, "rev-vdW-DF2": 3.0, "HSE06+D3(BJ)": 3.0}, "bulk_metal_cohesive_energy_eV": {"r²SCAN+rVV10": 8.31, "PBEsol": 8.93, "rev-vdW-DF2": 8.26}, "clean_slab_in_r²SCAN+rVV10": {"band_edges_from_the_vacuum_on_a_3x3_mesh_through_Gamma_eV": [-6.71, -5.08]}, "other_runs": "Those of the lone adatom, the clean slab and the other references are in this pair's record of two atoms, and each smaller cluster's in its own.", "notes_on_the_results": {"doubts": ["With 3 Ta, a flat structure that was about 1.2 eV lower on the rough settings didn't keep that form as it was relaxed further. So the flat one that is left lies high, and the energies that would rest on it are left out.", "With 2, 3 and 4 Ta a reacted structure lies lower in r²SCAN+rVV10, so the intact ones that the energies use are only metastable.", "The program questioned the state or energy of the heaped cluster of 4 in HSE06+D3(BJ) (excitonic_instability) and the heaped cluster in r²SCAN+rVV10 (unconfirmed_state)."]}, "run_times": ["relaxations with a learned potential, and not DFT, 5 runs (53 atoms): 1 to 15 s each on one shared H100.", "search for a cluster's structures on the learned potential PET-MAD-S v1.6.0 (53 atoms): 362 s on 8 vCPUs (AMD EPYC).", "search for a cluster's structures on the learned potential PET-OMat-S v1.0.0 (53 atoms): 259 s on 8 vCPUs (AMD EPYC).", "r²SCAN+rVV10 points of a first look at a cluster, in the DFT code, 13 runs (53 atoms): 279 to 1,706 s each on 8 vCPUs (AMD EPYC, AMD EPYC 9755, Intel Xeon).", "r²SCAN+rVV10 points of a first look at a cluster (first steps chosen on PET-MAD-S v1.6.0, corrected to them), in the DFT code, 8 runs (53 atoms): 282 to 532 s each on 8 vCPUs (AMD EPYC, AMD EPYC 9755, Intel Xeon).", "r²SCAN+rVV10 points of a first look at a cluster (first steps chosen on PET-OMat-S v1.0.0, corrected to them), in the DFT code, 4 runs (53 atoms): 370 to 515 s each on 8 vCPUs (AMD EPYC, Intel Xeon).", "r²SCAN+rVV10 points that relax a cluster (first steps chosen on PET-OMat-S v1.0.0, corrected to them), in the DFT code, 2 runs (53 atoms): 357 to 501 s each on 8 vCPUs (AMD EPYC 9755, Intel Xeon).", "r²SCAN+rVV10 points that relax a cluster, in the DFT code, 5 runs (53 atoms): 304 to 1,358 s each on 8 vCPUs (AMD EPYC 9755, Intel Xeon).", "r²SCAN+rVV10 points that relax a cluster (first steps chosen on PET-MAD-S v1.6.0, corrected to them), in the DFT code (53 atoms): 456 s on 8 vCPUs (AMD EPYC 9755).", "r²SCAN+rVV10 points that relax a cluster, with the search for lower states (first steps chosen on PET-OMat-S v1.0.0, corrected to them), in the DFT code, 2 runs (53 atoms): 1,056 to 1,578 s each on 16 vCPUs (AMD EPYC 9755, Intel Xeon).", "r²SCAN+rVV10 points that relax a cluster, with the search for lower states, in the DFT code (53 atoms): 1,174 s on 16 vCPUs (AMD EPYC).", "PBEsol points that relax a cluster, with the search for lower states (first steps chosen on PET-OMat-S v1.0.0, corrected to them), in the DFT code, 2 runs (53 atoms): 416 to 773 s each on 16 vCPUs (Intel Xeon 6975P-C).", "rev-vdW-DF2 points that relax a cluster, with the search for lower states (first steps chosen on PET-OMat-S v1.0.0, corrected to them), in the DFT code, 2 runs (53 atoms): 225 to 564 s each on 16 vCPUs (AMD EPYC, Intel Xeon 6975P-C).", "r²SCAN+rVV10 single points of a cluster lifted off its slab, with the search for lower states, in the DFT code, 2 runs (5 atoms): 241 to 1,256 s each on 8 vCPUs (AMD EPYC, Intel Xeon)."]}